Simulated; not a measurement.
{"formula": "K7ZrP4", "space_group": "Pmn2_1", "property": "magnetic ground state among collinear orders", "method": {"name": "r²SCAN+rVV10", "program": "dft", "known_error": "On metals with no moment on V to Ni or in an f shell in our tests, it told rightly whether a magnet has a net moment or is an antiferromagnet in 4 of 7, gave moments to 7 of 18 that have no magnetic order, and made weak magnets' moments several times too large. Its competing phases and elements may have used any of our builds. Put on one zero, their energies agreed within 0.13 meV per atom in nine of ten, but about one magnetic run in fifty ended in another state."}, "notes": ["The moments are spins alone, and a site's is that within a sphere whose radius is about 0.4 of its atom's shortest bond.", "A label such as P1 counts that element's sites, in the structure's order."], "caution": "Some of these results are doubtful; see the notes after them.", "structure": {"cell": {"a": 9.97, "b": 9.107, "c": 8.129}, "sites": [["K", "2a", 0, 0.0429, 0], ["K", "2a", 0, 0.3454, 0.2037], ["K", "2a", 0, 0.9186, 0.4638], ["K", "4b", 0.2077, 0.541, 0.4854], ["K", "4b", 0.2145, 0.1669, 0.6579], ["Zr", "2a", 0, 0.68, 0.8606], ["P", "2a", 0, 0.4088, 0.7812], ["P", "2a", 0, 0.6865, 0.1704], ["P", "4b", 0.2117, 0.8167, 0.7642]], "relaxed_in": "r²SCAN+rVV10", "starting_structure": "a guess, made by putting other elements into another crystal's structure, and relaxing or resizing it with learned potentials"}, "values": {"magnetic_order": "ferromagnetic", "kind_of_order_is_decided_in_this_method": false, "net_moment_μB_per_formula_unit": 1.0, "magnetisation_T": 0.032, "site_moments_μB": {"Zr": -0.05, "P1": 0.14, "P2": 0.12, "P3": 0.14}, "spin_polarisation_at_fermi_level_percent": -100, "whole_band_gap_of_the_insulating_spin_eV": 2.21, "list_of_orders": [{"order": "parallel spins", "energy_meV_per_magnetic_atom": 0}, {"order": "no moments", "energy_meV_per_magnetic_atom": 13.6}]}, "ground_state": {"method": "r²SCAN+rVV10", "program": "dft", "energy_above_hull_meV_per_atom": 2}, "notes_on_the_results": {"notes": ["By their coarse meshes of k-points, the list's energies can be several meV off.", "The polarisation is averaged over about 0.1 eV, and is negative since it favours the minority spin.", "The magnetic order is undecided, since a rougher run with opposed spins, which are slight within the atomic spheres, ended near or below parallel spins and wasn't followed up. The values are for the lowest of the other states. DFT often gives a metal weak moments that the real one lacks, so this one's may not be real.", "No state is clearly lower than this one, of those found from 11 collinear starts. The list's distances and energies, per P, are from rougher runs with fewer k-points, on the structure relaxed from parallel spins. With the full k-points, and relaxed only where that promised a gain, the best other state lies 13.6 meV per P higher. One rougher run, whose opposed spins are slight within the atomic spheres, ended 2.8 meV per P above parallel spins, and isn't counted among the other states. So parallel spins may lead by less or not at all.", "The ground state's Fermi level lies about 0.1 eV below a gap of about 1.9 eV, with 2 holes between them for every 24 atoms. It is a half-metal, with its gap in the majority spin."]}}